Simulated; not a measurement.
{"material": "Pbcm TlF(100) on F-43m GaN(110)", "family": "junctions of semiconductors and insulators", "design": {"substrate": "GaN F-43m", "film": "TlF", "fit": 1}, "method": "One abrupt interface between two stoichiometric slabs in vacuum, at 0 K, with the film strained to the substrate. Indices are on the axes of each space group's standard setting. Each crystal was relaxed beforehand in r²SCAN+rVV10 in VASP. The learned potential PET-MAD ranked its faces and endings, and with D3 chose the arrangement, and but for magnetic metals and some other magnets set the film's thinning and inner displacements and each slab's far face, which DFT holds as they are. r²SCAN+rVV10 in our DFT code (PAW, 480 eV, dipole correction) relaxed up to 6 Å on each side of the interface, and the same atoms of each slab alone, for up to three pairs of endings. The values are those of the pair with the highest work of separation less the cost of its two cuts, which is the potential's less what the bare slabs gain in DFT. Band edges are those of the unstrained bulk crystals in HSE06, plus any spin–orbit shift from r²SCAN in VASP, lined up by the atoms' potentials in each slab's middle, and followed to the interface along any field there.", "check_against_measurements": {"summary": "The valence offsets were compared with published measurements on 103 pairs, whatever face was measured, and the conduction offsets on 40, many of them derived from measured gaps. They were 0.91 and 0.93 eV off (root mean square). Half of the valence offsets were within 0.38 eV, but 19 missed by over 1 eV, and the worst by 3.9 eV. Sorted afterwards, those with a face that is said to be made neutral by a partly filled plane, or with a warning of a field, did no better than predicting no change, and those with a gap of over 6 eV were about 1.2 eV off. The work and the dipole are unchecked. About a fifth of the library was added after this comparison: most of its magnets, ordered alloys and semimetals, every crystal of over 24 atoms, and those with Pr, Nd or a noble gas.", "properties": {"valence offset": {"bar": "missed, with a mean error in a change of 0.92 eV, against a bar of 0.35 and 1.76 for predicting no change", "least_change_taken_as_resolved": "0.95 eV"}, "conduction offset": {"bar": "missed, with a mean error in a change of 0.70 eV, against a bar of 0.35 and 1.42 for predicting no change", "least_change_taken_as_resolved": "0.95 eV"}}}, "known_limit": "Our DFT code often warns that a k-mesh, which is shifted off Γ, lacks the crystal's symmetry. For 107 bulk crystals with that warning, the HSE06 gaps were within 0.1 eV of VASP's. Its effect on the slabs is untested.", "warnings": ["Nothing tests how far the two crystals would react in time, or whether this interface could be grown. Other faces, endings or oxygen contents can give very different values."], "caution": "Some of these results are doubtful; see the notes after them.", "substrate": {"formula": "GaN", "space_group": "F-43m", "lattice_lengths_A": [4.497, 4.497, 4.497], "face": "(110)", "cells_in_the_ending": 1, "outer_planes_before_relaxing": "GaN, GaN at 1.6 Å", "on_the_relaxed_bare_face": "each element's outermost atom lies at a depth of 0.0 Å for N and 0.2 Å for Ga", "hse06_gap_eV": 3.0, "r2scan_rvv10_gap_without_spin_orbit_coupling_eV": 2.14, "spin_orbit_coupling_included": true, "bare_ionisation_energy_eV": 6.66, "bare_electron_affinity_eV": 3.66}, "film": {"formula": "TlF", "space_group": "Pbcm", "lattice_lengths_A": [6.046, 5.356, 5.044], "face": "(100)", "cells_in_the_ending": 1, "outer_planes_before_relaxing": "Tl₂, F₂ at 0.8 Å, F₂ at 2.4 Å", "on_the_relaxed_bare_face": "each element's outermost atom lies at a depth of 0.0 Å for Tl and 0.7 Å for F", "note": "The lattice lengths are the unstrained crystal's, and the bare levels the strained film's.", "hse06_gap_eV": 3.49, "r2scan_rvv10_gap_without_spin_orbit_coupling_eV": 3.12, "spin_orbit_coupling_included": true, "bare_ionisation_energy_eV": 6.11, "bare_electron_affinity_eV": 2.62}, "fit": "3 cells of TlF(100) on 6 of GaN(110), with [010] along [1-1-2], in 85.8 Å² and 216 atoms; the film is strained by +2.9% and +2.8% in the plane and −1.8% along its normal", "values": {"valence_offset_eV": -0.48, "conduction_offset_eV": 0.01, "work_of_separation_J_per_m2": 0.72, "shortest_distance_across_A": 1.9, "interface_dipole_eV": -1.03, "alignment": "between types I and II, as the two conduction edges are nearly level"}, "standard_errors": {}, "definitions": {"valence_offset_eV": "The film's valence edge less the substrate's.", "conduction_offset_eV": "The film's conduction edge less the substrate's.", "work_of_separation_J_per_m2": "The energy to part the interface into two relaxed slabs, with the film still strained.", "shortest_distance_across_A": "The shortest distance between an atom of the substrate and one of the film.", "interface_dipole_eV": "How far joining raises the film's levels against the substrate's, from where a common vacuum level puts them."}, "search": ["the learned potential PET-MAD, with D3's dispersion, relaxed 32 placings, and has a work of separation of 0.73 J/m² for this one", "GaN ends, before relaxing and in one cell of its face, in GaN, GaN at 1.6 Å", "TlF ends, before relaxing and in one cell of its face, in Tl₂, F₂ at 0.8 Å, F₂ at 2.4 Å"], "other_endings": [], "bonding": "shortest distance across 1.90 Å (F–Ga, the film's atom first); contacts within 1.17 times their covalent radii and 0.7 Å of both atoms' shortest: F–Ga 2.3 per nm² at 1.90 Å, Tl–N 2.3 per nm² at 2.51 Å, Tl–Ga 4.7 per nm² at 2.93–3.12 Å", "structure": {"cell_A": [[3.18, 4.497, 0.0], [-12.718, 8.993, 0.0], [0.0, 0.0, 50.4]], "symbols": "Ga N Ga N Ga N Ga N Ga N Ga N Ga N Ga N Ga N Ga N Ga N Ga N Ga N Ga N Ga N Ga N Ga N Ga N Ga N Ga N Ga N Ga N Ga N Ga N Ga N Ga N Ga N Ga N Ga N Ga N Ga N Ga N Ga N Ga N Ga N Ga N Ga N Ga N Ga N Ga N Ga N Ga N Ga N Ga N Ga N Ga N Ga N Ga N Ga N Ga N Ga N Ga N Ga N Ga N Ga N Ga N Ga N Ga N Ga N Ga N Ga N Ga N Ga N Ga N Ga N Ga N Ga N Ga N Ga N Ga N Ga N Ga N Tl Tl F F F F Tl Tl Tl Tl F F F F Tl Tl Tl Tl F F F F Tl Tl Tl Tl F F F F Tl Tl Tl Tl F F F F Tl Tl Tl Tl F F F F Tl Tl Tl Tl F F F F Tl Tl Tl Tl F F F F Tl Tl Tl Tl F F F F Tl Tl", "substrate_atoms": 144, "positions_from_the_learned_potential_A": [[-7.95, 11.46, 7.84], [-9.54, 7.86, 7.62], [-9.54, 9.01, 9.17], [-7.95, 10.11, 9.21], [-7.95, 11.25, 10.82], [-9.54, 12.38, 10.8], [-9.54, 8.99, 12.39], [-7.95, 10.12, 12.39], [-7.95, 11.24, 13.98], [-9.54, 12.37, 13.98], [-6.36, 8.99, 15.57], [-7.95, 10.12, 15.57], [-7.95, 11.24, 17.16], [-9.54, 7.87, 17.16], [-9.54, 8.99, 18.75], [-7.95, 10.12, 18.75], [-7.95, 11.24, 20.34], [-9.54, 12.36, 20.34], [-9.54, 9.0, 21.93], [-7.95, 10.12, 21.94], [-7.96, 11.25, 23.55], [-9.54, 12.35, 23.52], [-9.56, 9.09, 25.02], [-7.94, 10.08, 25.1], [-4.77, 6.96, 7.84], [-3.18, 7.86, 7.62], [-6.36, 4.51, 9.17], [-4.77, 5.61, 9.21], [-4.77, 6.75, 10.82], [-6.36, 7.88, 10.8], [-6.36, 4.5, 12.39], [-4.77, 5.62, 12.39], [-4.77, 6.74, 13.98], [-6.36, 7.87, 13.98], [-3.18, 4.5, 15.57], [-4.77, 5.62, 15.57], [-4.77, 6.74, 17.16], [-3.18, 7.87, 17.16], [-6.36, 4.5, 18.75], [-4.77, 5.62, 18.75], [-4.77, 6.74, 20.33], [-6.36, 7.86, 20.33], [-6.36, 4.5, 21.88], [-4.77, 5.62, 21.91], [-4.78, 6.74, 23.52], [-6.36, 7.85, 23.5], [-6.34, 4.64, 24.87], [-4.78, 5.61, 25.09], [-7.95, 6.96, 7.84], [-6.36, 7.86, 7.62], [-6.36, 9.01, 9.17], [-4.77, 10.11, 9.21], [-7.95, 6.75, 10.82], [-9.54, 7.88, 10.8], [-6.36, 8.99, 12.39], [-7.95, 5.62, 12.39], [-7.95, 6.74, 13.98], [-9.54, 7.87, 13.98], [-3.18, 8.99, 15.57], [-4.77, 10.12, 15.57], [-7.95, 6.74, 17.16], [-6.36, 7.87, 17.16], [-6.36, 8.99, 18.75], [-7.95, 5.62, 18.75], [-7.96, 6.75, 20.33], [-9.54, 7.87, 20.34], [-6.37, 9.0, 21.9], [-4.77, 10.12, 21.92], [-7.96, 6.75, 23.53], [-9.54, 7.85, 23.53], [-6.34, 9.15, 24.91], [-4.75, 10.08, 25.1], [-1.59, 6.96, 7.84], [-3.18, 3.36, 7.62], [-3.18, 4.51, 9.17], [-1.59, 5.61, 9.21], [-1.59, 6.75, 10.82], [-3.18, 7.88, 10.8], [-3.18, 4.5, 12.39], [-1.59, 5.62, 12.39], [-1.59, 6.74, 13.98], [-3.18, 7.87, 13.98], [-0.0, 4.5, 15.57], [-1.59, 5.62, 15.57], [-1.59, 6.74, 17.16], [-3.18, 3.37, 17.16], [-3.18, 4.5, 18.75], [-1.59, 5.62, 18.75], [-1.59, 6.75, 20.33], [-3.18, 7.86, 20.32], [-3.17, 4.5, 21.89], [-1.59, 5.63, 21.91], [-1.58, 6.76, 23.52], [-3.19, 7.84, 23.48], [-3.17, 4.7, 24.9], [-1.59, 5.64, 25.09], [1.59, 2.47, 7.84], [-9.54, 12.35, 7.62], [0.0, 0.02, 9.17], [-11.13, 10.11, 9.21], [1.59, 2.26, 10.82], [0.0, 3.38, 10.8], [0.0, 0.0, 12.39], [-11.13, 10.12, 12.39], [1.59, 2.25, 13.98], [0.0, 3.37, 13.98], [-9.54, 8.99, 15.57], [-11.13, 10.12, 15.57], [1.59, 2.25, 17.16], [-9.54, 12.37, 17.16], [0.0, 0.0, 18.75], [-11.13, 10.12, 18.75], [-11.12, 11.24, 20.34], [0.0, 3.37, 20.33], [3.18, 4.5, 21.93], [-11.13, 10.12, 21.93], [1.59, 2.25, 23.55], [0.0, 3.37, 23.5], [-0.04, 0.1, 25.02], [-11.15, 10.1, 25.09], [-1.59, 2.47, 7.84], [0.0, 3.36, 7.62], [0.0, 4.51, 9.17], [1.59, 5.61, 9.21], [-1.59, 2.26, 10.82], [-3.18, 3.38, 10.8], [-0.0, 4.5, 12.39], [-1.59, 1.12, 12.39], [-1.59, 2.25, 13.98], [-3.18, 3.37, 13.98], [3.18, 4.5, 15.57], [1.59, 5.62, 15.57], [-1.59, 2.25, 17.16], [-0.0, 3.37, 17.16], [-0.0, 4.5, 18.75], [-1.59, 1.12, 18.75], [-1.58, 2.25, 20.34], [-3.18, 3.37, 20.33], [0.01, 4.5, 21.89], [-1.59, 1.13, 21.92], [-1.58, 2.27, 23.54], [-3.18, 3.38, 23.5], [-0.0, 4.73, 24.84], [-1.59, 1.14, 25.09], [-0.96, 2.67, 42.78], [-1.44, 6.49, 42.78], [0.44, 4.64, 42.09], [-2.83, 4.5, 42.1], [-1.24, 6.75, 40.37], [-1.14, 2.4, 40.38], [-3.02, 4.24, 39.69], [0.64, 4.91, 39.68], [-0.95, 2.66, 36.83], [-1.42, 6.49, 36.83], [0.45, 4.65, 36.13], [-2.83, 4.5, 36.13], [-1.24, 6.75, 34.42], [-1.13, 2.4, 34.42], [-3.01, 4.25, 33.73], [0.64, 4.91, 33.73], [-0.91, 2.54, 30.92], [-1.5, 6.42, 30.91], [0.51, 4.57, 30.34], [-2.85, 4.41, 30.15], [-1.28, 6.62, 28.49], [-1.19, 2.27, 28.5], [-3.01, 4.07, 27.82], [0.52, 4.91, 27.88], [-5.2, 5.67, 42.78], [-5.68, 9.48, 42.78], [-3.8, 7.64, 42.09], [-7.07, 7.5, 42.1], [-5.48, 9.75, 40.37], [-5.38, 5.4, 40.38], [-7.26, 7.24, 39.69], [-3.6, 7.91, 39.68], [-5.19, 5.66, 36.83], [-5.66, 9.49, 36.83], [-3.79, 7.65, 36.13], [-7.07, 7.5, 36.13], [-5.48, 9.75, 34.42], [-5.37, 5.4, 34.42], [-7.25, 7.24, 33.73], [-3.6, 7.91, 33.73], [-5.32, 5.75, 30.69], [-5.66, 9.56, 30.63], [-3.73, 7.56, 29.97], [-6.97, 7.62, 29.93], [-5.27, 9.96, 28.21], [-5.28, 5.37, 28.31], [-6.98, 7.04, 27.19], [-3.48, 7.76, 27.62], [-9.44, 8.67, 42.78], [-9.92, 12.48, 42.78], [-8.03, 10.64, 42.09], [-11.31, 10.5, 42.1], [-9.72, 12.75, 40.37], [-9.62, 8.39, 40.38], [-11.49, 10.24, 39.69], [-7.84, 10.91, 39.68], [-9.43, 8.66, 36.83], [-9.9, 12.49, 36.83], [-8.03, 10.65, 36.13], [-11.31, 10.49, 36.13], [-9.72, 12.74, 34.42], [-9.61, 8.4, 34.42], [-11.49, 10.24, 33.73], [-7.84, 10.91, 33.73], [-9.43, 8.64, 29.86], [-9.86, 12.32, 31.16], [-8.11, 10.55, 30.65], [-11.26, 10.4, 30.63], [-9.57, 12.71, 26.7], [-9.53, 8.21, 26.71], [-11.35, 10.66, 27.52], [-7.82, 10.81, 27.5]], "relaxed_positions_A": [[-7.95, 11.46, 7.84], [-9.54, 7.86, 7.62], [-9.54, 9.01, 9.17], [-7.95, 10.11, 9.21], [-7.95, 11.25, 10.82], [-9.54, 12.38, 10.8], [-9.54, 8.99, 12.39], [-7.95, 10.12, 12.39], [-7.95, 11.24, 13.98], [-9.54, 12.37, 13.98], [-6.36, 8.99, 15.57], [-7.95, 10.12, 15.57], [-7.95, 11.24, 17.16], [-9.54, 7.87, 17.16], [-9.54, 8.99, 18.75], [-7.95, 10.12, 18.75], [-7.95, 11.24, 20.35], [-9.54, 12.37, 20.34], [-9.54, 9.0, 21.94], [-7.95, 10.12, 21.94], [-7.95, 11.25, 23.56], [-9.54, 12.35, 23.53], [-9.55, 9.09, 25.04], [-7.93, 10.09, 25.12], [-4.77, 6.96, 7.84], [-3.18, 7.86, 7.62], [-6.36, 4.51, 9.17], [-4.77, 5.61, 9.21], [-4.77, 6.75, 10.82], [-6.36, 7.88, 10.8], [-6.36, 4.5, 12.39], [-4.77, 5.62, 12.39], [-4.77, 6.74, 13.98], [-6.36, 7.87, 13.98], [-3.18, 4.5, 15.57], [-4.77, 5.62, 15.57], [-4.77, 6.74, 17.16], [-3.18, 7.87, 17.16], [-6.36, 4.5, 18.75], [-4.77, 5.62, 18.75], [-4.77, 6.74, 20.33], [-6.36, 7.87, 20.34], [-6.36, 4.5, 21.89], [-4.77, 5.62, 21.91], [-4.77, 6.73, 23.53], [-6.36, 7.85, 23.52], [-6.34, 4.63, 24.89], [-4.78, 5.61, 25.11], [-7.95, 6.96, 7.84], [-6.36, 7.86, 7.62], [-6.36, 9.01, 9.17], [-4.77, 10.11, 9.21], [-7.95, 6.75, 10.82], [-9.54, 7.88, 10.8], [-6.36, 8.99, 12.39], [-7.95, 5.62, 12.39], [-7.95, 6.74, 13.98], [-9.54, 7.87, 13.98], [-3.18, 8.99, 15.57], [-4.77, 10.12, 15.57], [-7.95, 6.74, 17.16], [-6.36, 7.87, 17.16], [-6.36, 8.99, 18.75], [-7.95, 5.62, 18.75], [-7.96, 6.75, 20.34], [-9.54, 7.87, 20.35], [-6.36, 9.0, 21.91], [-4.77, 10.12, 21.93], [-7.96, 6.75, 23.54], [-9.53, 7.86, 23.54], [-6.34, 9.14, 24.93], [-4.74, 10.08, 25.12], [-1.59, 6.96, 7.84], [-3.18, 3.36, 7.62], [-3.18, 4.51, 9.17], [-1.59, 5.61, 9.21], [-1.59, 6.75, 10.82], [-3.18, 7.88, 10.8], [-3.18, 4.5, 12.39], [-1.59, 5.62, 12.39], [-1.59, 6.74, 13.98], [-3.18, 7.87, 13.98], [0.0, 4.5, 15.57], [-1.59, 5.62, 15.57], [-1.59, 6.74, 17.16], [-3.18, 3.37, 17.16], [-3.18, 4.5, 18.75], [-1.59, 5.62, 18.75], [-1.58, 6.75, 20.33], [-3.18, 7.86, 20.33], [-3.17, 4.51, 21.9], [-1.58, 5.63, 21.91], [-1.57, 6.77, 23.52], [-3.18, 7.84, 23.49], [-3.16, 4.7, 24.92], [-1.58, 5.65, 25.1], [1.59, 2.47, 7.84], [-9.54, 12.35, 7.62], [0.0, 0.02, 9.17], [-11.13, 10.11, 9.21], [1.59, 2.26, 10.82], [0.0, 3.38, 10.8], [0.0, 0.0, 12.39], [-11.13, 10.12, 12.39], [1.59, 2.25, 13.98], [0.0, 3.37, 13.98], [-9.54, 8.99, 15.57], [-11.13, 10.12, 15.57], [1.59, 2.25, 17.16], [-9.54, 12.37, 17.16], [0.0, 0.0, 18.75], [-11.13, 10.12, 18.75], [-11.12, 11.23, 20.35], [0.01, 3.37, 20.33], [3.18, 4.49, 21.93], [-11.13, 10.12, 21.93], [1.59, 2.24, 23.56], [0.01, 3.38, 23.5], [-0.03, 0.1, 25.02], [-11.14, 10.1, 25.1], [-1.59, 2.47, 7.84], [0.0, 3.36, 7.62], [0.0, 4.51, 9.17], [1.59, 5.61, 9.21], [-1.59, 2.26, 10.82], [-3.18, 3.38, 10.8], [0.0, 4.5, 12.39], [-1.59, 1.12, 12.39], [-1.59, 2.25, 13.98], [-3.18, 3.37, 13.98], [3.18, 4.5, 15.57], [1.59, 5.62, 15.57], [-1.59, 2.25, 17.16], [0.0, 3.37, 17.16], [0.0, 4.5, 18.75], [-1.59, 1.12, 18.75], [-1.58, 2.25, 20.34], [-3.18, 3.37, 20.33], [0.01, 4.51, 21.89], [-1.58, 1.14, 21.92], [-1.57, 2.27, 23.55], [-3.17, 3.38, 23.51], [0.01, 4.74, 24.85], [-1.58, 1.15, 25.09], [-0.95, 2.68, 42.71], [-1.44, 6.5, 42.7], [0.45, 4.66, 42.01], [-2.82, 4.52, 42.02], [-1.24, 6.77, 40.29], [-1.14, 2.41, 40.3], [-3.01, 4.25, 39.61], [0.64, 4.92, 39.61], [-0.95, 2.68, 36.75], [-1.42, 6.51, 36.75], [0.46, 4.66, 36.05], [-2.82, 4.51, 36.06], [-1.23, 6.76, 34.34], [-1.13, 2.42, 34.34], [-3.01, 4.26, 33.65], [0.64, 4.92, 33.65], [-0.94, 2.53, 30.9], [-1.51, 6.41, 30.88], [0.41, 4.58, 30.28], [-2.88, 4.42, 30.07], [-1.3, 6.63, 28.47], [-1.31, 2.2, 28.51], [-3.04, 4.04, 27.78], [0.44, 4.89, 27.85], [-5.19, 5.68, 42.71], [-5.67, 9.49, 42.7], [-3.79, 7.65, 42.01], [-7.06, 7.51, 42.02], [-5.48, 9.76, 40.29], [-5.38, 5.41, 40.3], [-7.25, 7.25, 39.61], [-3.6, 7.92, 39.61], [-5.19, 5.67, 36.75], [-5.66, 9.5, 36.75], [-3.78, 7.66, 36.05], [-7.06, 7.51, 36.06], [-5.47, 9.76, 34.34], [-5.37, 5.41, 34.34], [-7.25, 7.25, 33.65], [-3.6, 7.92, 33.65], [-5.3, 5.74, 30.67], [-5.62, 9.53, 30.6], [-3.75, 7.57, 29.92], [-6.93, 7.63, 29.84], [-5.23, 10.0, 28.21], [-5.3, 5.35, 28.3], [-6.94, 7.06, 27.17], [-3.49, 7.78, 27.59], [-9.43, 8.68, 42.71], [-9.91, 12.49, 42.7], [-8.03, 10.65, 42.01], [-11.3, 10.51, 42.02], [-9.72, 12.76, 40.29], [-9.62, 8.4, 40.3], [-11.49, 10.25, 39.61], [-7.84, 10.92, 39.61], [-9.43, 8.67, 36.75], [-9.9, 12.5, 36.75], [-8.02, 10.66, 36.05], [-11.3, 10.5, 36.06], [-9.71, 12.76, 34.34], [-9.61, 8.41, 34.34], [-11.49, 10.25, 33.65], [-7.84, 10.92, 33.65], [-9.4, 8.54, 30.02], [-9.85, 12.32, 30.96], [-8.14, 10.46, 30.67], [-11.26, 10.43, 30.55], [-9.56, 12.69, 26.69], [-9.52, 8.21, 26.72], [-11.39, 10.66, 27.53], [-7.81, 10.82, 27.52]], "largest_force_eV_per_A": 0.047}, "notes_on_the_results": {"warnings": ["The joined cell has rearranged, moving an atom of F in TlF by 1.7 Å, and another search could end elsewhere.", "The crystals have begun to react or mix, and the values include that. These atoms have lost at least half of their shortest bonds to their own crystal, and are bonded to the other: 1 F of TlF (from Tl to Ga)."]}, "run_times": ["structure search with the learned potential PET-MAD and D3 (216 atoms): 764 s on 16 vCPUs (AMD EPYC).", "r²SCAN+rVV10 potentials and edges of a bulk crystal in our DFT code, 2 runs (2 to 8 atoms): 4 to 6 s each on 16 vCPUs (AMD EPYC).", "HSE06 band edges of a bulk crystal in our DFT code, 2 runs (2 to 8 atoms): 4 to 8 s each on 16 vCPUs (AMD EPYC).", "r²SCAN+rVV10 relaxation of a slab in our DFT code, 3 runs (72 to 216 atoms): 214 to 614 s each on 16 vCPUs (AMD EPYC, Intel Xeon).", "r²SCAN+rVV10 single point of a slab in our DFT code, 3 runs (72 to 216 atoms): 40 to 389 s each on 16 vCPUs (Intel Xeon)."]}